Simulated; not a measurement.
{"formula": "Mn4SiSb2", "space_group": "I4/mcm", "property": "orbital make-up of the electronic states", "method": {"name": "r²SCAN, with Löwdin's projections of the states", "program": "our DFT code", "known_error": "In our tests on 61 crystals, our DFT code and VASP agreed within 0.05 eV on a centre and 1 point on a share nine times in ten, but another choice of orbitals often changes a share by 10 to 60% of itself, and typically moves a centre by 0.1 eV, or by 0.3 for an early metal's d and 0.7 for a metal's p."}, "notes": ["Our DFT code projects the states on free atoms' orbitals, made orthogonal by Löwdin's method, and our own script averages over energy, so counts and shares are approximate.", "A shell's centre is the mean energy of the middle 80% of its filled states, over all its element's atoms, and its marks are the means around their 10% and 90% points. Its count includes its share of the bonds, so a formally empty shell has one too.", "Energies are from the Fermi level, and states are counted down to −12 eV, or −17 for Si 3p, Sb 5s and Sb 5p. A shell may have gaps between its marks, so its centre is a mean and needn't be a level. Weight in a distant band can pull a mark far out, and the centre too.", "Densities of states are of both spins, and are converged to about 5%, except beside narrow peaks and in dips. Those at the Fermi level are averaged over about 0.1 eV, so beside a steep edge they take in its tail.", "The rest of the states lies in shells that aren't named, such as most elements' outer s, or in no orbital, as between the atoms. Most metals' empty p shells aren't projected on, so their neighbours' counts and shares take in part of that weight.", "These states are calculated without spin–orbit coupling, which would split Sb 5p.", "The remaining notes are on the crystal's structure and ground state.", "r²SCAN can give a metal moments that are too large, or that the real one lacks, and can choose the wrong order.", "r²SCAN's large moments on Mn made several metals' volumes over 5% too large in our tests."], "caution": "The crystal's structure or ground state is in some doubt; see the notes after the results.", "structure": {"cell": {"a": 10.088, "c": 4.839}, "sites": [["Mn", "16k", 0.0829, 0.2052, 0], ["Si", "4a", 0, 0, 0.25], ["Sb", "8h", 0.1491, 0.6491, 0]], "relaxed_in": "r²SCAN", "starting_structure": "a guess, made by putting other elements into another crystal's structure, and relaxing or resizing it with learned potentials"}, "values": {"filled_shells": {"Mn 3d": {"electrons_per_atom": 5.7, "centre_eV": -2.99, "lower_mark_eV": -4.7, "upper_mark_eV": -0.9}, "Si 3p": {"electrons_per_atom": 3.3, "centre_eV": -4.53, "lower_mark_eV": null, "upper_mark_eV": -1.1}, "Sb 5s": {"electrons_per_atom": 1.7, "centre_eV": -9.9, "lower_mark_eV": -11.2, "upper_mark_eV": -4.7}, "Sb 5p": {"electrons_per_atom": 3.8, "centre_eV": -3.53, "lower_mark_eV": -5.9, "upper_mark_eV": -1.1}}, "states_at_the_fermi_level_per_eV_per_atom": 0.49, "mean_states_per_eV_per_atom_in_ranges_from_the_fermi_level": {"−1.5 to 0 eV": 0.59, "−0.3 to 0 eV": 0.54, "0 to 0.3 eV": 0.5, "0 to 1.5 eV": 0.66}, "shares_at_the_fermi_level_percent": {"Mn 3d": 65, "Sb 5p": 12, "Si 3p": 4, "Sb 5s": 1, "the rest": 17}, "states_at_the_fermi_level_per_eV_per_atom_of_its_element": {"Mn 3d": 0.56, "Si 3p": 0.15, "Sb 5s": 0.019, "Sb 5p": 0.2}}, "ground_state": {"method": "r²SCAN", "program": "our DFT code", "energy_above_hull_meV_per_atom": 105, "magnetic_order": "antiferromagnetic"}, "notes_on_the_results": {"notes": ["Part of Si 3p lies far down, among the s bands, which pull its lower mark down to −8.6 eV, so that isn't given as a value.", "Within 1.5 eV of the Fermi level the density of states, per eV and atom and averaged over about 0.1 eV, is highest (1.02) at +1.40 eV. Within 1.5 eV of the Fermi level it is lowest (0.36) at +0.55 eV.", "The remaining notes are on the crystal's structure and ground state.", "Against the structure on which the magnetic orders were first compared, the lowest one's relaxation strains the crystal by up to 2.4% and shifts atoms by up to 0.07 Å."]}, "run_times": {"this_property": ["Our DFT code, r²SCAN single point with density of states (28 atoms, 128 k-points, 686-point k-mesh for the density of states, spin-polarised): 5.3 min on 16 vCPUs (Intel Xeon)."]}}